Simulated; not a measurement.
{"property": "nucleation of a metal on a surface: a small cluster, flat against heaped", "metal": "Ni", "atoms": 6, "substrate": "monolayer MoSe₂", "series": ["Ni clusters on monolayer MoSe₂, by the number of atoms", "Clusters of 6 atoms on monolayer MoSe₂, by the metal", "Clusters of 6 Ni atoms, by the substrate"], "slab": "It's one free-standing layer. Its cell has 48 atoms.", "method": "Plane-wave PAW DFT, with a dipole correction, a 2×2 k-mesh and 0.03 eV of Gaussian smearing, from which the energies are extrapolated to none. r²SCAN+rVV10 (cutoff 510 eV) chose the structures. PBEsol (420 eV) and rev-vdW-DF2 (420 eV) relaxed those again wherever they give a value, with no wider search. Each of these has its own lattice constant. HSE06+D3(BJ) (420 eV) gives single points on r²SCAN+rVV10's structures. In the DFT code each final energy had a search for lower electronic states with collinear spins, which doesn't try every magnetic order. There is no spin–orbit, zero-point or thermal term, and no vibrations were calculated. The free atom is in each method's lowest state, which needn't be the real atom's.", "search": "The learned potentials PET-MAD-S v1.6.0 and PET-OMat-S v1.0.0 (with D3) and a third one relaxed 490 random, grown and altered starts, and any that split or came within 4.3 Å of its periodic image was dropped. r²SCAN+rVV10 at 450 eV on a 1×1 k-mesh shifted off Γ began to relax 22 of their low structures, and went on with 6, of which 3 had the full settings. A potential also chose some of the relaxations' steps, but every structure here ends on DFT's own forces (at most 0.06 eV/Å, or 0.08 in the other relaxed methods).", "definitions": "A cluster is heaped if an atom sits on top of others, or stands over 1.2 Å above one and clearly further from the slab, so an upright one counts. Any other is called flat, and can be tilted, puckered or even three-dimensional. Either may be a saddle. One under which a bond of the slab has parted counts apart, as reacted. Reactions, alloying and defects weren't searched for. But for their difference, the energies are of the lower of flat and heaped, and a positive binding is a gain.", "known_errors": "This method missed our own marks against measurements. In r²SCAN+rVV10, dimers' binding on metals had a median error of 47% (0.09 eV; always guessing the measured median gives 34%), too strong in 6 of 14, with the right sign in 10 of 11 changes over 0.1 eV. Lone atoms' binding, nearly all on metals, had a median error of 26% (0.53 eV; always guessing the measured median gives 15%), too strong in 21 of 26, with the right sign in 48 of 62 changes over 0.1 eV. Whether the flat cluster of six is the lower gave the observed wetting in 50 of 59 pairs, and wrongly said 'wets' in 9 and 'does not wet' in 0, while guessing that metals alone are wetted gets 50. No nitride, silica or passivated face was among these. A search of twice the effort from another seed, on 25 random pairs of this sort, ended over 0.1 eV lower for 8 of 129 structures and as much higher for 1 (by at most 1.2 eV, or 11% of that one's binding against free atoms). It found 6 forms that the first hadn't, and missed 3. With a denser mesh (and a metal one layer thicker) or a wider sheet, the binding per atom of 12 clusters of four against free atoms moved by at most 0.09 eV (2%). Heaped less flat moved by at most 0.11 eV (10% of its mean size), but for one case whose new search missed the lowest heap, by 2.0 eV.", "doubts": ["Some of these results are doubtful; see the notes after them."], "note": "Its flat form's atoms differ in height by 1.1 Å, so that form isn't a level layer.", "energies_eV": {"heaped less flat, for the whole cluster (positive if flat is lower)": {"r²SCAN+rVV10": -1.04, "PBEsol": -0.39, "rev-vdW-DF2": -0.61, "HSE06+D3(BJ)": -1.12}, "binding per atom, against lone adatoms": {"r²SCAN+rVV10": 0.23, "PBEsol": 0.08, "rev-vdW-DF2": 0.16, "HSE06+D3(BJ)": 0.27}, "binding of the last atom, against a lone adatom": {"r²SCAN+rVV10": 0.83, "PBEsol": 0.13, "rev-vdW-DF2": 0.39}, "energy per atom over the bulk metal": {"r²SCAN+rVV10": 1.78, "PBEsol": 1.79, "rev-vdW-DF2": 1.71}, "binding per atom, against free atoms": {"r²SCAN+rVV10": 3.07, "PBEsol": 3.67, "rev-vdW-DF2": 3.17, "HSE06+D3(BJ)": 2.39}, "binding against two clusters, of 4 and 2 atoms": {"r²SCAN+rVV10": 1.13, "PBEsol": 0.26, "rev-vdW-DF2": 0.64, "HSE06+D3(BJ)": 1.45}, "binding against two clusters, of 3 and 3 atoms": {"r²SCAN+rVV10": 1.14, "PBEsol": 0.17, "rev-vdW-DF2": 0.7}}, "agreement_on_the_sign": {"heaped less flat, for the whole cluster (positive if flat is lower)": "all 4 methods agree", "binding per atom, against lone adatoms": "all 4 methods agree"}, "structures_in_r²SCAN+rVV10": {"surface_cell_ang": [[13.22, 0.0], [6.61, 11.44]], "flat": {"shape": "three-dimensional", "raised_atoms": 0, "distances_between_neighbours_ang": [2.27, 2.32, 2.38, 2.45, 2.46, 2.53, 2.53, 3.1], "each_atom's_nearest_in_the_slab_ang": ["Se 2.35, Se 2.41", "Se 2.28", "Se 2.19, Se 2.21, Se 2.30", "Se 2.20, Se 2.20, Se 2.30", "Se 2.34", "Se 2.23, Se 2.25, Se 2.28"], "heights_over_the_clean_slab's_highest_atom_but_H_ang": [1.72, 1.84, 1.06, 1.08, 2.2, 1.07], "largest_move_of_a_slab_atom_but_H_ang": 0.15, "bader_charge_e": 0.87, "atoms'_Hirshfeld_moments_muB": [0.4, 0.6, 0.0, -0.1, 1.1, 0.0], "moment_of_the_cell_muB": 2.0, "highest_filled_and_lowest_empty_level_on_the_mesh_from_the_vacuum_eV": [-4.49, -4.12], "binding_within_the_cluster_lifted_off_and_frozen_eV": 10.7, "binding_of_that_frozen_cluster_to_the_slab_eV": 6.66, "distance_to_its_periodic_image_ang": 6.8, "atoms_from_its_middle_ang": ["Ni 0.20 -0.81 0.23", "Ni 0.05 1.56 0.34", "Ni 2.60 -0.38 -0.44", "Ni 1.08 -3.08 -0.42", "Ni -1.79 0.28 0.71", "Ni -2.13 2.42 -0.42"], "nearest_slab_atoms_ang": ["Se 0.99 0.65 -1.52", "Se -0.66 -2.22 -1.45", "Se 2.86 -2.32 -1.46", "Se -0.47 3.51 -1.44", "Se -2.32 0.49 -1.56", "Se -3.91 3.47 -1.40", "Se 1.08 -5.17 -1.39", "Se 4.42 0.62 -1.43", "Mo 1.07 -3.23 -3.13", "Mo -2.23 2.51 -3.13", "Mo 2.75 -0.35 -3.17"]}, "heaped": {"shape": "three-dimensional", "raised_atoms": 3, "distances_between_neighbours_ang": [2.34, 2.34, 2.34, 2.34, 2.34, 2.34, 2.36, 2.36, 2.36, 3.3], "each_atom's_nearest_in_the_slab_ang": ["Se 3.13", "Se 2.25, Se 2.31, Se 2.31", "Se 2.26, Se 2.31, Se 2.31", "Se 2.26, Se 2.31, Se 2.31", "Se 3.13", "Se 3.13"], "heights_over_the_clean_slab's_highest_atom_but_H_ang": [2.81, 1.2, 1.2, 1.2, 2.81, 2.81], "largest_move_of_a_slab_atom_but_H_ang": 0.11, "bader_charge_e": 0.57, "atoms'_Hirshfeld_moments_muB": [1.4, 0.5, 0.5, 0.5, 1.4, 1.4], "moment_of_the_cell_muB": 6.0, "highest_filled_and_lowest_empty_level_on_the_mesh_from_the_vacuum_eV": [-4.55, -4.01], "binding_within_the_cluster_lifted_off_and_frozen_eV": 13.03, "binding_of_that_frozen_cluster_to_the_slab_eV": 5.37, "distance_to_its_periodic_image_ang": 9.9, "atoms_from_its_middle_ang": ["Ni -1.18 0.68 0.80", "Ni -1.65 -0.95 -0.81", "Ni 0.00 1.90 -0.80", "Ni 1.65 -0.95 -0.80", "Ni 0.00 -1.36 0.81", "Ni 1.18 0.68 0.81"], "nearest_slab_atoms_ang": ["Se 0.00 0.00 -2.01", "Se -1.68 -2.95 -1.96", "Se -3.39 0.02 -1.96", "Se 1.72 2.93 -1.96", "Se 3.39 0.02 -1.96", "Se -1.72 2.93 -1.96", "Se 1.68 -2.95 -1.96", "Mo -1.70 -0.98 -3.64", "Mo 0.00 1.96 -3.64", "Mo 1.70 -0.98 -3.64"]}}, "states_in_HSE06+D3(BJ)": {"flat": {"moment_of_the_cell_muB": 2.0, "highest_filled_and_lowest_empty_level_on_the_mesh_from_the_vacuum_eV": [-4.35, -3.78]}, "heaped": {"moment_of_the_cell_muB": 6.0, "highest_filled_and_lowest_empty_level_on_the_mesh_from_the_vacuum_eV": [-4.56, -3.39]}, "clean slab": {"band_edges_from_the_vacuum_on_a_3x3_mesh_through_Gamma_eV": [-5.72, -3.81]}, "D3's_part_of_heaped_less_flat_which_can_jump_with_coordination_eV": 0.24}, "lone_adatom": {"binding_against_the_free_atom_eV": {"r²SCAN+rVV10": 2.84, "PBEsol": 3.59, "rev-vdW-DF2": 3.01, "HSE06+D3(BJ)": 2.12}, "in_r²SCAN+rVV10": {"each_atom's_nearest_in_the_slab_ang": ["Se 2.21, Se 2.21, Se 2.21"], "heights_over_the_clean_slab's_highest_atom_but_H_ang": [0.96], "largest_move_of_a_slab_atom_but_H_ang": 0.13, "bader_charge_e": 0.25, "atoms'_Hirshfeld_moments_muB": [0.0], "moment_of_the_cell_muB": 0.0, "highest_filled_and_lowest_empty_level_on_the_mesh_from_the_vacuum_eV": [-5.26, -3.68]}}, "free_atom's_unpaired_electrons": {"r²SCAN+rVV10": 2.0, "PBEsol": 2.0, "rev-vdW-DF2": 2.0, "HSE06+D3(BJ)": 2.0}, "bulk_metal_cohesive_energy_eV": {"r²SCAN+rVV10": 4.85, "PBEsol": 5.46, "rev-vdW-DF2": 4.88}, "clean_slab_in_r²SCAN+rVV10": {"band_edges_from_the_vacuum_on_a_3x3_mesh_through_Gamma_eV": [-5.58, -4.01]}, "other_runs": "Those of the lone adatom, the clean slab and the other references are in this pair's record of two atoms, and each smaller cluster's in its own.", "notes_on_the_results": {"doubts": ["With 2, 3, 4 and 5 Ni a reacted structure lies lower in r²SCAN+rVV10, so the intact ones that the energies use are only metastable.", "The program questioned the state or energy of the flat cluster in HSE06+D3(BJ) (lost_charge_order) and the free atom in rev-vdW-DF2 (unfinished_search)."]}, "run_times": ["relaxations with a learned potential, and not DFT, 5 runs (54 atoms): 1 to 26 s each on one shared H100.", "search for a cluster's structures on the learned potential PET-MAD-S v1.6.0 (54 atoms): 201 s on 8 vCPUs (Intel Xeon).", "search for a cluster's structures on the learned potential PET-OMat-S v1.0.0 (54 atoms): 167 s on 8 vCPUs (Intel Xeon).", "r²SCAN+rVV10 points of a first look at a cluster, in the DFT code, 7 runs (54 atoms): 154 to 360 s each on 8 vCPUs (AMD EPYC, AMD EPYC 9755, Intel Xeon).", "r²SCAN+rVV10 points of a first look at a cluster (first steps chosen on PET-MAD-S v1.6.0, corrected to them), in the DFT code, 6 runs (54 atoms): 130 to 387 s each on 8 vCPUs (AMD EPYC, AMD EPYC 9755, Intel Xeon).", "r²SCAN+rVV10 points of a first look at a cluster (first steps chosen on PET-OMat-S v1.0.0, corrected to them), in the DFT code, 9 runs (54 atoms): 159 to 445 s each on 8 vCPUs (AMD EPYC, AMD EPYC 9755, Intel Xeon).", "r²SCAN+rVV10 points that relax a cluster (first steps chosen on PET-MAD-S v1.6.0, corrected to them), in the DFT code, 2 runs (54 atoms): 84 to 132 s each on 8 vCPUs (AMD EPYC, Intel Xeon).", "r²SCAN+rVV10 points that relax a cluster, in the DFT code, 3 runs (54 atoms): 226 to 349 s each on 8 vCPUs (AMD EPYC, Intel Xeon).", "r²SCAN+rVV10 points that relax a cluster (first steps chosen on PET-OMat-S v1.0.0, corrected to them), in the DFT code (54 atoms): 84 s on 8 vCPUs (AMD EPYC).", "r²SCAN+rVV10 points that relax a cluster, with the search for lower states (first steps chosen on PET-MAD-S v1.6.0, corrected to them), in the DFT code (54 atoms): 1,185 s on 16 vCPUs (Intel Xeon).", "r²SCAN+rVV10 points that relax a cluster, with the search for lower states, in the DFT code (54 atoms): 2,552 s on 16 vCPUs (Intel Xeon).", "r²SCAN+rVV10 points that relax a cluster, with the search for lower states (first steps chosen on PET-OMat-S v1.0.0, corrected to them), in the DFT code (54 atoms): 1,806 s on 16 vCPUs (Intel Xeon).", "PBEsol points that relax a cluster, with the search for lower states (first steps chosen on PET-MAD-S v1.6.0, corrected to them), in the DFT code (54 atoms): 248 s on 16 vCPUs (Intel Xeon).", "rev-vdW-DF2 points that relax a cluster, with the search for lower states (first steps chosen on PET-MAD-S v1.6.0, corrected to them), in the DFT code (54 atoms): 623 s on 16 vCPUs (Intel Xeon).", "HSE06+D3(BJ) single point of a cluster on its slab, with the search for lower states, in the DFT code, 2 runs (54 atoms): 113 to 238 s each on one H100.", "r²SCAN+rVV10 single points of a cluster lifted off its slab, with the search for lower states, in the DFT code, 2 runs (6 atoms): 881 to 1,560 s each on 8 vCPUs (Intel Xeon).", "PBEsol points that relax a cluster, with the search for lower states (first steps chosen on PET-OMat-S v1.0.0, corrected to them), in the DFT code (54 atoms): 406 s on 16 vCPUs (Intel Xeon).", "rev-vdW-DF2 points that relax a cluster, with the search for lower states (first steps chosen on PET-OMat-S v1.0.0, corrected to them), in the DFT code (54 atoms): 717 s on 16 vCPUs (AMD EPYC)."]}